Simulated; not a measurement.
{"material": "amorphous As₅₀Te₅₀", "family": "chalcogenide glasses", "design": {"Ge": 0, "As": 50, "Sb": 0, "Si": 0, "Ga": 0, "chalcogens": {"Te": 100}}, "nominal_atomic_percent": {"As": 50, "Te": 50.0}, "method": "One small cell of this glass, which a learned potential quenched from the melt. r²SCAN-D3 in the DFT code relaxed the atoms without spin, in a cell whose volume the potential had set, and HSE06 was run on the result. A gap lies between a cell's highest filled and lowest empty levels at Γ. The gap without tail states leaves about four orbitals per hundred atoms out of each band. The formation energy is from the elements' crystals, with no correction. The quench is many orders of magnitude faster than any real melt's, and the glass has no hydrogen or pores, so a deposited film may be denser or lighter. This composition may crystallise or unmix when it is really melted. In tests r²SCAN-D3 lowered the potential's resting cells by 20 to 75 meV/atom, so the potential's structures are approximate.", "check_against_measurements": "None of these values has been checked against measurements.", "atoms_in_the_cell": {"As": 40, "Te": 40}, "shows_crystalline_order": false, "formation_energy_ev_per_atom": 0.105, "r2scan_gap_ev": 0.77, "r2scan_gap_without_tail_states_ev": 1.057, "hse06_gap_ev": 1.047, "hse06_gap_without_tail_states_ev": 1.395, "relaxation": {"converged": true, "steps": 31, "energy_change_ev": -2.839, "largest_force_left_ev_per_angstrom": 0.048}, "structure_from_the_learned_potential": {"cubic_cell_side_angstrom": 13.614, "positions_angstrom": {"As": [[8.936, 13.261, 6.122], [9.905, 13.507, 2.515], [5.311, 9.716, 9.641], [6.214, 3.497, 9.326], [7.021, 12.903, 11.516], [11.931, 6.385, 1.87], [10.093, 12.36, 8.145], [0.55, 12.371, 2.123], [6.663, 1.204, 8.424], [9.404, 3.961, 11.741], [1.02, 6.399, 11.323], [1.595, 10.113, 7.438], [8.796, 12.381, 13.195], [9.585, 8.619, 0.175], [11.518, 2.204, 5.109], [7.438, 10.85, 9.106], [7.761, 10.306, 0.491], [11.316, 10.661, 6.823], [2.145, 5.464, 3.338], [7.362, 10.262, 6.659], [11.193, 1.69, 1.259], [1.691, 10.655, 3.524], [11.004, 13.437, 4.752], [10.545, 2.318, 8.524], [9.984, 3.772, 1.908], [12.544, 5.611, 4.2], [9.424, 3.219, 4.256], [5.014, 4.82, 7.612], [5.102, 10.962, 11.83], [6.908, 6.443, 7.31], [3.807, 5.939, 9.532], [9.204, 4.926, 9.436], [1.387, 6.155, 8.87], [12.805, 9.661, 0.044], [12.144, 6.604, 11.525], [8.275, 6.54, 2.659], [1.006, 11.355, 13.51], [8.572, 1.945, 6.987], [3.441, 13.395, 0.11], [10.22, 8.104, 2.542]], "Te": [[4.248, 4.954, 13.613], [13.098, 2.279, 2.978], [1.768, 8.926, 11.052], [5.66, 1.056, 12.913], [5.245, 3.214, 4.894], [3.685, 8.947, 13.073], [9.007, 9.216, 10.462], [4.664, 5.935, 2.635], [1.981, 3.844, 1.14], [5.083, 0.794, 6.346], [9.497, 8.76, 6.52], [7.58, 2.965, 1.188], [3.366, 12.605, 10.639], [0.511, 7.782, 1.351], [12.902, 9.821, 8.798], [12.221, 0.273, 8.156], [8.142, 10.775, 3.034], [0.954, 11.981, 5.687], [4.283, 11.708, 8.172], [3.539, 0.417, 2.707], [11.938, 10.942, 2.202], [13.143, 13.142, 12.246], [9.352, 1.511, 10.752], [12.845, 7.912, 5.4], [0.278, 3.798, 8.444], [11.356, 6.37, 9.028], [5.351, 8.463, 6.749], [1.594, 1.46, 12.767], [10.637, 11.396, 11.552], [2.461, 3.52, 5.073], [7.22, 6.755, 9.961], [10.186, 5.438, 5.424], [3.792, 3.466, 10.641], [11.991, 4.073, 12.192], [1.963, 7.955, 5.805], [7.879, 6.632, 0.04], [2.361, 2.015, 8.605], [6.518, 8.427, 3.326], [7.507, 0.874, 3.035], [4.209, 11.416, 3.314]]}}, "structure_relaxed_by_dft": {"cubic_cell_side_angstrom": 13.614, "positions_angstrom": {"As": [[8.869, 13.301, 5.867], [9.99, 13.599, 2.463], [5.325, 9.766, 10.061], [6.122, 3.231, 9.174], [6.727, 13.05, 11.543], [11.95, 6.557, 1.69], [9.787, 12.359, 7.965], [0.687, 12.373, 2.267], [6.709, 0.99, 8.286], [9.327, 4.149, 11.609], [0.971, 6.177, 11.22], [1.285, 10.307, 7.751], [8.523, 12.567, 13.243], [9.685, 8.905, 0.156], [11.673, 2.243, 5.124], [7.386, 10.854, 9.347], [7.697, 10.375, 0.497], [11.073, 10.614, 6.809], [2.844, 5.743, 3.572], [7.095, 10.263, 6.9], [11.433, 1.674, 1.342], [1.478, 10.498, 3.674], [11.027, 13.514, 4.688], [10.405, 2.295, 8.41], [10.295, 3.769, 1.909], [12.856, 5.952, 3.957], [9.648, 3.345, 4.247], [4.891, 4.585, 7.443], [4.976, 11.313, 12.04], [6.72, 6.27, 7.306], [3.612, 5.248, 9.518], [9.229, 5.062, 9.285], [1.147, 5.377, 8.857], [12.733, 9.968, 0.034], [12.168, 6.802, 11.406], [8.492, 6.565, 2.535], [1.184, 11.371, 0.018], [8.459, 1.921, 6.813], [3.396, 0.073, 13.495], [10.3, 8.268, 2.527]], "Te": [[4.363, 5.575, 13.351], [13.324, 2.262, 3.09], [2.205, 8.435, 10.783], [5.545, 1.445, 12.883], [5.114, 2.618, 4.627], [3.854, 8.227, 13.086], [9.097, 9.333, 10.635], [5.419, 5.529, 3.654], [2.268, 4.589, 1.201], [4.943, 0.393, 6.407], [9.219, 8.788, 6.451], [7.946, 3.077, 0.964], [3.188, 12.604, 10.607], [0.468, 8.039, 1.158], [12.55, 10.066, 8.928], [11.951, 0.183, 8.253], [8.019, 10.857, 3.042], [0.963, 12.051, 5.756], [4.34, 11.455, 8.257], [3.851, 13.6, 2.545], [11.848, 11.258, 2.253], [13.496, 13.246, 12.295], [9.385, 1.65, 10.742], [12.75, 8.326, 5.073], [0.316, 2.961, 9.549], [11.411, 6.404, 8.899], [5.22, 8.365, 6.869], [1.392, 1.747, 13.394], [10.329, 11.703, 11.556], [2.347, 3.707, 5.129], [7.221, 6.703, 9.867], [10.616, 5.586, 5.247], [3.703, 2.628, 10.063], [11.864, 4.318, 12.147], [1.567, 8.085, 6.393], [8.234, 6.737, 13.483], [2.125, 1.518, 7.942], [6.696, 8.27, 3.353], [7.481, 1.209, 2.953], [4.049, 10.955, 3.07]]}}, "run_times": ["a learned potential's quench at 0.5 K/ps in LAMMPS, 4 melts to a run, 4 runs (400 atoms): 4,747 to 6,310 s each on 4 vCPUs (AMD EPYC).", "a learned potential's quench of 6 small cells in LAMMPS (80 atoms): 251 s on 4 vCPUs (AMD EPYC).", "r²SCAN-D3 relaxation, 6 runs (80 atoms): 173 to 575 s each on 16 vCPUs (AMD EPYC, Intel Xeon).", "r²SCAN-D3 single point, 6 runs (80 atoms): 10 to 38 s each on 16 vCPUs (AMD EPYC, Intel Xeon).", "HSE06 single point, 6 runs (80 atoms): 27 to 100 s each on 16 vCPUs (AMD EPYC, Intel Xeon)."]}